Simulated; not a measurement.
{"material": "Cmc2₁ K₂Se₃(100) on P2₁/c Ba₂TiO₄(10-1)", "family": "junctions of semiconductors and insulators", "design": {"substrate": "Ba2TiO4", "film": "K2Se3", "fit": 1}, "method": "One abrupt interface between two stoichiometric slabs in vacuum, at 0 K, with the film strained to the substrate. Indices are on the axes of each space group's standard setting. Each crystal was relaxed beforehand in r²SCAN+rVV10 in VASP. The learned potential PET-MAD ranked its faces and endings, and with D3 chose the arrangement, and but for magnetic metals and some other magnets set the film's thinning and inner displacements and each slab's far face, which DFT holds as they are. r²SCAN+rVV10 in our DFT code (PAW, 480 eV, dipole correction) relaxed up to 6 Å on each side of the interface, and the same atoms of each slab alone, for up to three pairs of endings. The values are those of the pair with the highest work of separation less the cost of its two cuts, which is the potential's less what the bare slabs gain in DFT. Band edges are those of the unstrained bulk crystals in HSE06, plus any spin–orbit shift from r²SCAN in VASP, lined up by the atoms' potentials in each slab's middle, and followed to the interface along any field there.", "check_against_measurements": {"summary": "The valence offsets were compared with published measurements on 103 pairs, whatever face was measured, and the conduction offsets on 40, many of them derived from measured gaps. They were 0.91 and 0.93 eV off (root mean square). Half of the valence offsets were within 0.38 eV, but 19 missed by over 1 eV, and the worst by 3.9 eV. Sorted afterwards, those with a face that is said to be made neutral by a partly filled plane, or with a warning of a field, did no better than predicting no change, and those with a gap of over 6 eV were about 1.2 eV off. The work and the dipole are unchecked. About a fifth of the library was added after this comparison: most of its magnets, ordered alloys and semimetals, every crystal of over 24 atoms, and those with Pr, Nd or a noble gas.", "properties": {"valence offset": {"bar": "missed, with a mean error in a change of 0.92 eV, against a bar of 0.35 and 1.76 for predicting no change", "least_change_taken_as_resolved": "0.95 eV"}, "conduction offset": {"bar": "missed, with a mean error in a change of 0.70 eV, against a bar of 0.35 and 1.42 for predicting no change", "least_change_taken_as_resolved": "0.95 eV"}}}, "warnings": ["Only those faces of Ba₂TiO₄ that have small cells were tried, so it may have one of lower energy.", "Nothing tests how far the two crystals would react in time, or whether this interface could be grown. Other faces, endings or oxygen contents can give very different values."], "caution": "Some of these results are doubtful; see the notes after them.", "substrate": {"formula": "Ba2TiO4", "space_group": "P2_1/c", "lattice_lengths_A": [6.095, 7.654, 11.82], "face": "(10-1)", "cells_in_the_ending": 1, "outer_planes_before_relaxing": "O₂, O₂ at 1.2 Å, Ba₄Ti₂ at 1.5 Å, O₂ at 1.8 Å (the cut goes through a plane of O₄, and leaves it partly filled, with O₂)", "on_the_relaxed_bare_face": "each element's outermost atom lies at a depth of 0.0 Å for O, 0.5 Å for Ba and 1.2 Å for Ti", "hse06_gap_eV": 5.76, "r2scan_rvv10_gap_without_spin_orbit_coupling_eV": 4.77, "spin_orbit_coupling_included": true, "bare_ionisation_energy_eV": 6.06, "bare_electron_affinity_eV": 0.29}, "film": {"formula": "K2Se3", "space_group": "Cmc2_1", "lattice_lengths_A": [7.626, 10.361, 7.578], "face": "(100)", "cells_in_the_ending": 1, "outer_planes_before_relaxing": "Se₂, K₄Se₂ at 1.9 Å (the cut goes through a plane of Se₄, and leaves it partly filled, with Se₂)", "on_the_relaxed_bare_face": "each element's outermost atom lies at a depth of 0.0 Å for Se and 1.6 Å for K", "note": "The lattice lengths are the unstrained crystal's, and the bare levels the strained film's.", "hse06_gap_eV": 1.48, "r2scan_rvv10_gap_without_spin_orbit_coupling_eV": 0.92, "spin_orbit_coupling_included": true, "bare_ionisation_energy_eV": 5.69, "bare_electron_affinity_eV": 4.21}, "fit": "1 cell of K₂Se₃(100) on 1 of Ba₂TiO₄(10-1), with [001] along [010], in 80.3 Å² and 144 atoms; the film is strained by +1.3% and +1.0% in the plane and −0.5% along its normal", "values": {"valence_offset_eV": 1.87, "conduction_offset_eV": -2.41, "work_of_separation_J_per_m2": 0.79, "shortest_distance_across_A": 2.64, "interface_dipole_eV": 1.5, "alignment": "straddling (type I), with the lower conduction edge in K₂Se₃ and the higher valence edge in K₂Se₃"}, "standard_errors": {}, "definitions": {"valence_offset_eV": "The film's valence edge less the substrate's.", "conduction_offset_eV": "The film's conduction edge less the substrate's.", "work_of_separation_J_per_m2": "The energy to part the interface into two relaxed slabs, with the film still strained.", "shortest_distance_across_A": "The shortest distance between an atom of the substrate and one of the film.", "interface_dipole_eV": "How far joining raises the film's levels against the substrate's, from where a common vacuum level puts them."}, "search": ["the learned potential PET-MAD, with D3's dispersion, relaxed 32 placings, and has a work of separation of 0.80 J/m² for this one", "Ba₂TiO₄ ends, before relaxing and in one cell of its face, in O₂, O₂ at 1.2 Å, Ba₄Ti₂ at 1.5 Å, O₂ at 1.8 Å (the cut goes through a plane of O₄, and leaves it partly filled, with O₂)", "K₂Se₃ ends, before relaxing and in one cell of its face, in Se₂, K₄Se₂ at 1.9 Å (the cut goes through a plane of Se₄, and leaves it partly filled, with Se₂)"], "other_endings": [], "bonding": "shortest distance across 2.64 Å (K–O, the film's atom first); contacts within 1.17 times their covalent radii and 0.7 Å of both atoms' shortest: K–O 6.2 per nm² at 2.64–3.10 Å, Se–Ba 7.5 per nm² at 3.20–3.58 Å", "structure": {"cell_A": [[7.654, 0.0, 0.0], [0.0, 10.497, 0.0], [0.0, 0.0, 56.0]], "symbols": "O O O O Ba Ba Ti Ti Ba Ba O O O O O O O O Ba Ba Ti Ti Ba Ba O O O O O O O O Ba Ba Ti Ti Ba Ba O O O O O O O O Ba Ba Ti Ti Ba Ba O O O O O O O O Ba Ba Ti Ti Ba Ba O O O O O O O O Ba Ba Ti Ti Ba Ba O O O O Se Se K K K K Se Se Se Se Se Se K K K K Se Se Se Se Se Se K K K K Se Se Se Se Se Se K K K K Se Se Se Se Se Se K K K K Se Se Se Se Se Se K K K K Se Se Se Se", "substrate_atoms": 84, "positions_from_the_learned_potential_A": [[0.94, 0.41, 7.5], [4.83, 2.4, 7.62], [5.27, 5.27, 8.63], [3.7, 9.78, 8.22], [3.8, 7.31, 8.91], [6.05, 0.28, 8.45], [5.72, 3.52, 8.7], [1.97, 10.09, 8.72], [2.19, 2.6, 7.98], [0.02, 6.22, 9.15], [7.55, 3.46, 8.66], [1.31, 8.5, 9.29], [1.93, 0.83, 10.08], [5.3, 2.92, 10.37], [2.4, 5.77, 10.34], [5.89, 7.61, 10.41], [6.22, 10.44, 11.26], [7.56, 5.06, 11.57], [0.02, 2.29, 11.54], [4.98, 5.15, 11.72], [5.53, 8.81, 11.72], [1.67, 5.25, 11.91], [1.2, 8.9, 11.91], [3.81, 1.31, 11.93], [3.76, 8.92, 11.93], [2.44, 3.67, 12.36], [2.03, 6.48, 13.21], [6.31, 8.31, 13.31], [1.34, 0.73, 13.34], [5.62, 2.57, 13.44], [5.21, 5.36, 14.38], [3.91, 0.06, 14.64], [3.83, 7.77, 14.7], [6.45, 0.15, 14.74], [5.97, 3.74, 14.78], [2.14, 0.24, 14.91], [2.62, 3.82, 14.95], [0.0, 6.7, 14.99], [0.08, 3.91, 15.05], [1.38, 9.12, 15.31], [1.79, 1.41, 16.25], [5.17, 3.25, 16.35], [2.49, 6.16, 16.38], [5.86, 8.0, 16.48], [6.27, 0.29, 17.42], [7.57, 5.49, 17.68], [7.65, 2.7, 17.74], [5.03, 5.58, 17.79], [5.51, 9.17, 17.83], [1.69, 5.67, 17.95], [1.21, 9.25, 17.99], [3.82, 1.64, 18.03], [3.74, 9.34, 18.1], [2.44, 4.05, 18.35], [2.03, 6.84, 19.29], [6.31, 8.68, 19.39], [1.34, 1.09, 19.43], [5.62, 2.93, 19.53], [5.22, 5.72, 20.48], [3.91, 0.47, 20.69], [3.84, 8.15, 20.77], [6.45, 0.46, 20.94], [5.97, 4.09, 20.87], [2.15, 0.59, 20.97], [2.63, 4.2, 21.09], [0.01, 7.04, 21.06], [0.08, 4.26, 21.12], [1.42, 9.44, 21.31], [1.76, 1.78, 22.3], [5.2, 3.55, 22.43], [2.56, 6.53, 22.56], [5.89, 8.57, 22.48], [6.32, 0.64, 23.72], [7.62, 5.91, 23.67], [7.58, 3.05, 23.75], [5.13, 6.27, 23.85], [5.45, 9.54, 23.98], [1.72, 5.91, 24.1], [1.28, 9.14, 23.94], [3.75, 1.99, 24.03], [3.67, 9.88, 23.93], [2.27, 4.19, 24.3], [2.13, 7.08, 25.41], [5.91, 8.45, 25.34], [5.05, 10.05, 48.5], [1.23, 5.98, 48.5], [0.31, 3.59, 46.49], [4.14, 1.95, 46.5], [6.1, 7.13, 46.92], [2.27, 8.9, 46.93], [2.75, 5.68, 46.72], [6.57, 10.35, 46.73], [1.52, 6.32, 44.78], [5.36, 9.71, 44.78], [5.34, 4.53, 44.79], [1.52, 1.01, 44.79], [0.36, 8.89, 42.9], [4.2, 7.13, 42.91], [6.35, 1.74, 42.9], [2.52, 3.79, 42.9], [2.94, 0.54, 42.9], [6.78, 4.99, 42.91], [1.53, 1.07, 41.04], [5.37, 4.46, 41.04], [5.36, 9.71, 40.97], [1.54, 6.32, 40.98], [0.36, 3.65, 39.11], [4.2, 1.89, 39.11], [6.35, 6.99, 39.11], [2.52, 9.04, 39.11], [2.94, 5.79, 39.11], [6.78, 10.23, 39.11], [1.53, 6.32, 37.24], [5.37, 9.71, 37.24], [5.36, 4.46, 37.18], [1.54, 1.07, 37.18], [0.36, 8.89, 35.31], [4.2, 7.13, 35.31], [6.35, 1.74, 35.31], [2.52, 3.79, 35.31], [2.94, 0.54, 35.31], [6.78, 4.99, 35.32], [1.53, 1.07, 33.45], [5.37, 4.46, 33.45], [5.36, 9.71, 33.38], [1.54, 6.32, 33.39], [0.36, 3.65, 31.52], [4.2, 1.89, 31.52], [6.35, 6.99, 31.52], [2.52, 9.04, 31.52], [2.94, 5.79, 31.52], [6.78, 10.23, 31.52], [1.59, 6.37, 29.61], [5.41, 9.56, 29.65], [5.36, 4.46, 29.74], [1.64, 1.15, 29.7], [0.08, 8.32, 27.32], [3.99, 7.56, 27.26], [6.25, 1.67, 28.08], [2.32, 3.88, 27.56], [2.76, 0.51, 27.71], [6.7, 4.91, 27.84], [1.06, 0.98, 26.1], [5.27, 4.06, 26.13]], "relaxed_positions_A": [[0.94, 0.41, 7.5], [4.83, 2.4, 7.62], [5.27, 5.27, 8.63], [3.7, 9.78, 8.22], [3.8, 7.31, 8.91], [6.05, 0.28, 8.45], [5.72, 3.52, 8.7], [1.97, 10.09, 8.72], [2.19, 2.6, 7.98], [0.02, 6.22, 9.15], [7.55, 3.46, 8.66], [1.31, 8.5, 9.29], [1.93, 0.83, 10.08], [5.3, 2.92, 10.37], [2.4, 5.77, 10.34], [5.89, 7.61, 10.41], [6.22, 10.44, 11.26], [7.56, 5.06, 11.57], [0.02, 2.29, 11.54], [4.98, 5.15, 11.72], [5.53, 8.81, 11.72], [1.67, 5.25, 11.91], [1.2, 8.9, 11.91], [3.81, 1.31, 11.93], [3.76, 8.92, 11.93], [2.44, 3.67, 12.36], [2.03, 6.48, 13.21], [6.31, 8.31, 13.31], [1.34, 0.73, 13.34], [5.62, 2.57, 13.44], [5.21, 5.36, 14.38], [3.91, 0.06, 14.64], [3.83, 7.77, 14.7], [6.45, 0.15, 14.74], [5.97, 3.74, 14.78], [2.14, 0.24, 14.91], [2.62, 3.82, 14.95], [0.0, 6.7, 14.99], [0.08, 3.91, 15.05], [1.38, 9.12, 15.31], [1.79, 1.41, 16.25], [5.17, 3.25, 16.35], [2.49, 6.16, 16.38], [5.86, 8.0, 16.48], [6.27, 0.29, 17.42], [7.57, 5.49, 17.68], [7.65, 2.7, 17.74], [5.03, 5.58, 17.79], [5.51, 9.17, 17.83], [1.69, 5.67, 17.95], [1.21, 9.25, 17.99], [3.82, 1.64, 18.03], [3.74, 9.34, 18.1], [2.44, 4.05, 18.35], [2.03, 6.84, 19.29], [6.31, 8.68, 19.39], [1.34, 1.09, 19.43], [5.62, 2.93, 19.53], [5.21, 5.72, 20.5], [3.91, 0.48, 20.7], [3.84, 8.16, 20.75], [6.45, 0.45, 20.92], [5.96, 4.09, 20.87], [2.14, 0.6, 20.97], [2.62, 4.23, 21.07], [0.01, 7.04, 21.03], [0.07, 4.25, 21.12], [1.42, 9.44, 21.29], [1.77, 1.78, 22.31], [5.2, 3.56, 22.44], [2.56, 6.54, 22.58], [5.88, 8.55, 22.47], [6.33, 0.62, 23.71], [7.63, 5.89, 23.65], [7.59, 3.05, 23.72], [5.13, 6.25, 23.79], [5.46, 9.52, 23.97], [1.72, 5.92, 24.11], [1.28, 9.14, 23.91], [3.77, 1.99, 24.01], [3.68, 9.88, 23.94], [2.27, 4.2, 24.35], [2.06, 7.09, 25.45], [5.92, 8.43, 25.33], [5.07, 10.05, 48.47], [1.26, 5.97, 48.47], [0.34, 3.58, 46.47], [4.16, 1.95, 46.47], [6.13, 7.13, 46.89], [2.29, 8.9, 46.9], [2.78, 5.68, 46.7], [6.6, 10.35, 46.71], [1.55, 6.32, 44.75], [5.38, 9.71, 44.75], [5.37, 4.53, 44.76], [1.54, 1.01, 44.76], [0.39, 8.89, 42.88], [4.22, 7.13, 42.88], [6.38, 1.74, 42.88], [2.55, 3.79, 42.88], [2.96, 0.54, 42.88], [6.8, 4.99, 42.88], [1.55, 1.07, 41.01], [5.4, 4.46, 41.01], [5.38, 9.71, 40.95], [1.56, 6.32, 40.95], [0.39, 3.65, 39.08], [4.22, 1.88, 39.08], [6.38, 6.99, 39.08], [2.55, 9.04, 39.08], [2.96, 5.79, 39.08], [6.8, 10.23, 39.08], [1.55, 6.32, 37.22], [5.4, 9.71, 37.21], [5.38, 4.46, 37.15], [1.56, 1.07, 37.16], [0.39, 8.89, 35.29], [4.22, 7.13, 35.29], [6.38, 1.74, 35.29], [2.55, 3.79, 35.29], [2.96, 0.54, 35.28], [6.8, 4.99, 35.29], [1.55, 1.07, 33.42], [5.4, 4.46, 33.42], [5.38, 9.71, 33.35], [1.56, 6.32, 33.36], [0.39, 3.65, 31.49], [4.22, 1.88, 31.49], [6.38, 6.99, 31.49], [2.55, 9.04, 31.49], [2.96, 5.79, 31.49], [6.8, 10.23, 31.49], [1.59, 6.36, 29.61], [5.4, 9.56, 29.65], [5.35, 4.43, 29.74], [1.64, 1.18, 29.69], [0.11, 8.23, 27.23], [4.0, 7.63, 27.16], [6.29, 1.66, 28.08], [2.32, 3.92, 27.43], [2.76, 0.53, 27.72], [6.71, 4.9, 27.88], [1.06, 0.96, 26.11], [5.3, 4.09, 26.14]], "largest_force_eV_per_A": 0.049}, "notes_on_the_results": {"warnings": ["Ba₂TiO₄'s bare levels, and so the dipole, are those of its partly filled plane, and may be far from a real surface's. So may the line-up, where the crystals hardly bond.", "K₂Se₃'s bare levels, and so the dipole, are those of its partly filled plane, and may be far from a real surface's. So may the line-up, where the crystals hardly bond.", "Alone, the slab of Ba₂TiO₄ has rearranged, moving an atom of Ba by 1.3 Å. Its bare levels are that slab's, and the work is measured against it."]}, "run_times": ["structure search with the learned potential PET-MAD and D3 (144 atoms): 288 s on 16 vCPUs (AMD EPYC).", "r²SCAN+rVV10 potentials and edges of a bulk crystal in our DFT code, 2 runs (10 to 28 atoms): 14 to 15 s each on 16 vCPUs (AMD EPYC).", "HSE06 band edges of a bulk crystal in our DFT code (28 atoms): 9 s on 60 vCPUs (AMD EPYC).", "HSE06 band edges of a bulk crystal in our DFT code (10 atoms): 18 s on 16 vCPUs (AMD EPYC).", "r²SCAN+rVV10 relaxation of a slab in our DFT code, 3 runs (60 to 144 atoms): 48 to 398 s each on 16 vCPUs (AMD EPYC).", "r²SCAN+rVV10 single point of a slab in our DFT code, 3 runs (60 to 144 atoms): 40 to 221 s each on 16 vCPUs (AMD EPYC, Intel Xeon)."]}